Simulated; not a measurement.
{"property": "ideal shear strength", "host": "WSi2", "host_structure": "C11b", "load": "shear on (1 1 0) along [1 -1 1]", "hydrostatic_pressure_GPa": 4, "series": ["The ideal strength of C11b WSi2 in shear on (1 1 0) along [1 -1 1], by pressure"], "definition": "The crystal's (1 1 0) planes, whose normal is z, are sheared evenly towards [1 -1 1], which is x, with its atoms and the other five stresses relaxed. The pressure, which is negative in tension, is applied first and kept. Strains are from that state, and stresses are beyond it. The ideal strength is the first peak of the true stress against the engineering strain, along a path that keeps the cell's periodicity and the symmetry that the load leaves. It is an upper bound for a crystal with no defects, and real ones usually fail far below it.", "method": "r²SCAN, PBEsol and RPBE each relaxed the crystal and followed its own path, in VASP 6.6.1 (a patched build), in a cell of 3 atoms with 4,000 k-points and Methfessel–Paxton smearing of 0.2 eV. All values are from plane waves to 600 eV and the PAW datasets W_sv_GW and Si. Stresses were corrected for the basis's Pulay stress. An optimiser of ours relaxed whatever the load's symmetry leaves free, until what was left should change the stress by about 1% or 0.02 GPa, though a point, even the peak, can be some 6% high where the crystal is about to give way. The highest point was then nudged, within that symmetry, and relaxed again more tightly. A fall of under 2% or 0.12 GPa isn't counted as a peak. The peak is the highest calculated point, so its strain can be off by half a step, and its stress can be about 2% low. The runs had no spin, and at the highest stress a start from parallel moments found no lower state. r²SCAN's path was tested near its highest stress, and further back if it was unstable there. The test took the phonons by finite displacements (Phonopy), at the 12 wavevectors of a supercell of 36 atoms with 128 k-points, and long waves in every direction from the elastic constants under that stress. It misses instabilities at other wavevectors, and any that has healed by that strain. Wavevectors are in the conventional cell's reciprocal vectors. There is no spin–orbit coupling, zero-point motion or temperature.", "known_errors": "Values of this sort haven't been checked against measurements. In a sample of cases, a finer k-mesh with less smearing moved most peaks by under 1%, but several metals' by up to 7%. Where a curve pauses, the mesh can also decide whether that pause counts as the first peak, and so change the value severalfold. Single points in a second code, our DFT code, on the same structures gave most peak stresses within 2%, and all over 1 GPa within 6%. A metal's first slope is less certain than its peak. ", "peak_stress_GPa": {"r2SCAN": 32.3, "PBEsol": 30.1, "RPBE": 27.8}, "agreement": "The methods span 4.5 GPa, or 15% of their mean size.", "strain_at_the_peak_percent": {"r2SCAN": 24.5, "PBEsol": 24.5, "RPBE": 24.5}, "how_the_path_ends": {"r2SCAN, PBEsol and RPBE": "The stress passes through a smooth peak."}, "earlier_instability": "In r²SCAN no tested phonon or long wave is clearly unstable at a strain of 21.0%, where the stress is 97% of its highest.", "unstrained_crystal": {"space_group": "I4/mmm (139)", "conventional_cell_to_which_the_indices_refer": {"r2SCAN": {"a_ang": 3.192, "c_ang": 7.764}, "PBEsol": {"a_ang": 3.184, "c_ang": 7.78}, "RPBE": {"a_ang": 3.22, "c_ang": 7.849}}, "structure_r2SCAN": {"cell_ang": [[2.222, -3.902, 0.0], [4.49, 0.0, 0.0], [-3.356, 1.951, 2.257]], "atoms_ang": ["W 0.000 0.000 0.000", "Si 2.246 -1.306 0.000", "Si 4.466 -2.597 0.000"]}}, "path_r2SCAN": {"columns": ["strain_percent", "stress_GPa", "enthalpy_meV_per_atom", "volume_change_percent", "strain_along_z_percent", "the_Si–Si_bond_that_stretches_most_ang"], "rows": ["0.0 | 0.0 | 0.0 | 0.0 | 0.0 | 2.611", "1.4 | 2.99 | 1.7 | 0.0 | 0.0 | 2.627", "3.5 | 7.4 | 10.7 | 0.1 | 0.1 | 2.653", "7.0 | 14.4 | 42.3 | 0.3 | 0.4 | 2.699", "10.5 | 20.5 | 92.9 | 0.7 | 0.8 | 2.749", "14.0 | 25.4 | 159.4 | 1.2 | 1.4 | 2.801", "17.5 | 29.1 | 238.1 | 1.8 | 2.2 | 2.851", "21.0 | 31.5 | 325.0 | 2.5 | 3.0 | 2.901", "24.5 | 32.3 | 415.8 | 3.3 | 3.8 | 2.948", "28.0 | 31.5 | 505.9 | 4.2 | 4.7 | 2.99"]}, "tests_of_stability_r2SCAN": {"columns": ["strain_percent", "lowest_phonon", "stiffness_of_the_softest_long_wave_GPa"], "rows": ["21.0 | 0.58 THz at q = (0.5, -0.5, 0) | 39.6"]}, "path_PBEsol_strain_percent_and_stress_GPa": "0.0 0.0; 1.4 2.86; 3.5 7.07; 7.0 13.6; 10.5 19.3; 14.0 23.8; 17.5 27.3; 21.0 29.4; 24.5 30.1; 28.0 29.2", "path_RPBE_strain_percent_and_stress_GPa": "0.0 0.0; 1.4 2.68; 3.5 6.62; 7.0 12.7; 10.5 17.9; 14.0 22.2; 17.5 25.3; 21.0 27.3; 24.5 27.8; 28.0 27.1", "at_the_highest_stress_r2SCAN": {"space_group": "P-1 (2)", "stresses_xx_yy_zz_yz_xz_xy_GPa_tension_positive": [0.02, -0.03, -0.04, -0.02, 32.3, -0.01], "bonds_in_the_cell_with_their_lengths_unstrained_and_here_ang": ["1 Si–Si: 2.61 to 2.95", "2 W–Si: 2.60 to 2.93", "1 Si–Si: 2.57 to 2.58", "2 W–Si: 2.60 to 2.60", "1 Si–Si: 2.61 to 2.61", "2 W–Si: 2.60 to 2.59", "2 W–Si: 2.60 to 2.58", "1 Si–Si: 2.61 to 2.58", "2 W–Si: 2.60 to 2.52", "1 Si–Si: 2.61 to 2.52"], "structure": {"cell_ang": [[2.251, -3.882, 0.0], [4.495, 0.0, 0.0], [-2.82, 2.029, 2.342]], "atoms_ang": ["W 0.000 0.000 0.000", "Si 2.258 -1.290 0.003", "Si 4.487 -2.592 -0.003"]}}, "run_times": ["r²SCAN relaxation of the crystal, in VASP, 2 runs (3 atoms): 147 to 480 s each on 16 vCPUs (AMD EPYC).", "r²SCAN relaxations along the path, in VASP, 4 runs (3 atoms): 1,227 to 1,366 s each on 16 vCPUs (AMD EPYC).", "r²SCAN single point at the peak, and a trial of moments, in VASP (3 atoms): 1,752 s on 16 vCPUs (AMD EPYC).", "r²SCAN phonons and stiffness of the unstrained crystal, in VASP (24 atoms): 1,461 s on 32 vCPUs (AMD EPYC).", "r²SCAN phonons and stiffness of the strained crystal, in VASP (36 atoms): 10,721 s on 32 vCPUs (AMD EPYC).", "PBEsol relaxation of the crystal, in VASP (3 atoms): 95 s on 16 vCPUs (AMD EPYC).", "PBEsol relaxations along the path, in VASP, 2 runs (3 atoms): 870 to 1,216 s each on 16 vCPUs (AMD EPYC).", "RPBE relaxation of the crystal, in VASP (3 atoms): 112 s on 16 vCPUs (AMD EPYC).", "RPBE relaxations along the path, in VASP, 2 runs (3 atoms): 362 to 1,289 s each on 16 vCPUs (AMD EPYC)."]}